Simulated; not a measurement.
{"property": "local vibrational modes of a defect", "host": "4H-SiC", "formula": "SiC", "defect": "Al on a site of Si paired with an interstitial C", "symbol": "Al_Si–C_i", "charge": "-1", "space_group_of_the_host": "P6_3mc", "series": ["Local modes of an interstitial C paired with another defect, in 4H-SiC", "Local modes of Al_Si–C_i in 4H-SiC, by charge", "Local modes of Al_Si–C_i(-1) across hosts"], "method": "Every value is calculated by DFT, and not measured, in the plane-wave PAW program VASP 6.6.1, and is in the meta-GGA r²SCAN unless it's under another method's name. The cell has 96 sites, on the lattice of r²SCAN in our DFT code, with one mean-value k-point, a cutoff of 500 eV and the PAW files Al, C_GW_new and Si. Its charge has a uniform background, and its forces no correction for that. Each run began with a rough one in PBEsol, from neutral atoms, whose mismatch in charge can set off a BRMIX warning there. The form and spin that it starts from were the lowest at this charge in HSE06, in a search of many sites, shapes and spins in our DFT code, on an earlier build, in which this charge is stable for some Fermi levels. That leaves out states whose carrier spreads into the host's bands. Such a search misses a lower form in about 4% of cases. r²SCAN relaxed that start, and moved the light atom (C#1) by ±0.02 Å along three axes. The other force constants began as the perfect supercell's in r²SCAN, with guessed springs for new bonds. Those that a local mode needs were then calculated, by further moves along it, until at least 95% of it lay along calculated moves. That analysis is by our own code. To compare methods, the screened hybrid HSE06 and the GGAs PBEsol and RPBE were each set to relax the defect in that cell, and to move it there along the highest of those modes, up to three (only the highest of a degenerate set), allowing for a small change in their shape. All keep that one lattice. Each method's own would change its values. There is no dispersion term, spin–orbit coupling, temperature or zero-point expansion of the lattice.", "lab_check": "For modes of heavier atoms, r²SCAN passed a check against 45 measured lines in semiconductors, with none in an oxide. It found no mode for one. Its harmonic values of the rest were 2.0% off on average and 9% at worst, and its changes between defects in one host were 8% off, with the right sign in 269 of the 270 that were over 3%. HSE06 was about 2% off, and PBEsol and RPBE 3 to 4% too low. Over both H and heavier atoms, 45 isotope shifts were 4.6% off. Most of the measured lines were read in abstracts, reviews and tables, and no mode in a gap of the host's bands was among them.", "known_error": "In 95 defects in oxides, nitrides and other crystals with wide gaps, a cell of about twice this size changed local modes by 0.5% on average and 2.6% at most, but for one that relaxed otherwise. A 2×2×2 k-mesh changed those of about 120 defects by 0.2% on average and 3% at most. Harder PAW files at 950 eV changed 115 defects' modes by 0.5% on average and 7% at most. Moving every atom changed three defects' by at most 0.2%. A mode near a band's edge can count as local in one cell and not in another, and one can be missed if it's weakly localised, above all in a gap, or if it lies mostly on a displaced neighbour. Under 1,000 cm⁻¹ HSE06's values, which come from its forces, are now and then rough. ", "definitions": "A local mode here lies outside the perfect crystal's phonon bands (over 1% above their top, or in a gap and 2.5% clear of them), and has at least 30% of its kinetic energy on the light atoms and their neighbours. The defect's other atoms may have modes of their own, which are given apart, and only where they were calculated and lie over 2% above the bands. The point group is that of the atoms within about 3 Å of the defect, to 0.05 Å. Modes that it makes degenerate are given as one, at their mean, since the cell's shape and its k-points can split them, and can lower the point group too. Wavenumbers are harmonic unless they're called anharmonic, and are for each element's commonest isotope. Whether a mode shows in infrared absorption or Raman scattering isn't calculated. A light atom's force constants and own wavenumbers are with every other atom held, along its three principal axes, and aren't lines of a spectrum. Its quartiles are those of the wavenumbers among which its kinetic energy along that axis is shared once all atoms move. Inside the host's bands these are rough, since they rest mostly on the perfect crystal's force constants, and are no sharp lines. A small v is a vacancy.", "structure_in_r²SCAN": {"shape": "One Al lies on a 4-fold site of Si, with 5 C at 1.95 to 2.12 Å. One C lies 0.73 Å from a 4-fold site of C, with 1 C at 1.35 Å, 2 Si at 1.78 to 1.87 Å and 1 Al at 2.11 Å. Those two atoms are 2.11 Å apart. Of the host's other atoms, these have drawn apart: Si–C from 1.88 to 2.82 Å.", "point_group": "Cs", "atoms_Å": {"C#1": "0.000 0.000 0.000", "C#2": "-0.680 -1.163 0.001", "Si#3": "-0.352 1.485 0.918", "Si#4": "-0.375 -0.566 -1.743", "Al#5": "1.223 -1.485 0.866", "Si#6": "-2.140 -1.607 0.918"}, "largest_force_left_eV/Å": 0.007}, "electrons_in_r²SCAN": {"net_spin_μB": 0, "least_gap_within_one_spin_at_the_k_point_eV": 1.13, "energies_of_other_net_spins_above_it_unrelaxed_eV": {"2 μB": 0.75}}, "top_of_the_host's_phonon_bands_in_r²SCAN": "956 cm⁻¹, from the force constants of a perfect cell of 160 sites. Those lack the long-range field of the longest longitudinal optical waves, which may lie higher, or in a gap. Without that field a gap among the optical bands can also close, and a mode in it then isn't listed.", "local_modes": [{"r²SCAN_wavenumber_cm⁻¹": 1573, "degeneracy": 1, "lies": "64% above the host's phonon bands", "motion": "It mainly stretches C#2–C#1.", "shares_of_its_kinetic_energy": {"C#2": 0.49, "C#1": 0.49}, "moves_for_a_longest_of_1": {"C#1": "0.39 0.91 0.13", "C#2": "-0.60 -0.79 0.13", "Si#3": "0.02 -0.05 -0.03", "Si#4": "0.01 -0.01 -0.06", "Si#6": "0.05 0.01 -0.03"}, "changes_of_bonds_with_those_moves": {"C#1–C#2": 1.97, "C#1–Si#3": -0.81, "C#1–Si#4": 0.53, "C#1–Al#5": 0.39}, "direction_of_C#1's_move": "82° from the c axis", "isotopes_in_r²SCAN": [{"change": "¹³C in place of ¹²C at C#1", "wavenumber_cm⁻¹": 1543, "shift_cm⁻¹": -29.8}, {"change": "¹³C in place of ¹²C at C#2", "wavenumber_cm⁻¹": 1543, "shift_cm⁻¹": -29.8}], "by_method_cm⁻¹": {"r²SCAN": 1573, "HSE06": 1606, "PBEsol": 1527, "RPBE": 1527}, "methods'_range_as_%_of_their_mean": 5.1}, {"r²SCAN_wavenumber_cm⁻¹": 661, "degeneracy": 1, "lies": "in the gap between the host's phonon bands, from 627 to 740 cm⁻¹", "shares_of_its_kinetic_energy": {"C#1": 0.19, "Si#4": 0.18, "C#2": 0.18, "Si#3": 0.1, "Si#6": 0.1, "Al#5": 0.02}, "moves_for_a_longest_of_1": {"C#1": "-0.81 0.36 -0.46", "C#2": "-0.74 0.50 -0.43", "Si#3": "0.12 -0.42 -0.19", "Si#4": "0.11 -0.06 0.64", "Al#5": "0.21 -0.09 0.04", "Si#6": "0.41 0.13 -0.19"}, "changes_of_bonds_with_those_moves": {"C#1–C#2": -0.16, "C#1–Si#3": -0.7, "C#1–Si#4": -1.08, "C#1–Al#5": 1.12}, "isotopes_in_r²SCAN": [{"change": "¹³C in place of ¹²C at C#1", "wavenumber_cm⁻¹": 657, "shift_cm⁻¹": -4.4}], "by_method_cm⁻¹": {"r²SCAN": 661, "HSE06": 661, "PBEsol": 646, "RPBE": 650}, "methods'_range_as_%_of_their_mean": 2.3}], "light_atoms_in_r²SCAN": [{"atom": "C#1", "neighbours_Å": {"C#2": 1.347, "Si#3": 1.781, "Si#4": 1.87, "Al#5": 2.11}, "principal_axes": [{"axis": "0.31 0.92 0.22", "force_constant_eV/Å²": 64.1, "own_wavenumber_cm⁻¹": 1205, "quartiles_cm⁻¹": [590, 960, 1570]}, {"axis": "0.36 0.10 -0.93", "force_constant_eV/Å²": 21.3, "own_wavenumber_cm⁻¹": 694, "quartiles_cm⁻¹": [470, 620, 810]}, {"axis": "0.88 -0.37 0.30", "force_constant_eV/Å²": 12.7, "own_wavenumber_cm⁻¹": 536, "quartiles_cm⁻¹": [350, 510, 660]}]}], "bonds_by_method_Å": {"C#1–C#2": {"r²SCAN": 1.347, "HSE06": 1.343, "PBEsol": 1.355, "RPBE": 1.358}}, "host_crystal": {"primitive_cell_Å": ["3.0779 0.0000 0.0000", "-1.5390 2.6655 0.0000", "0.0000 0.0000 10.0772"], "supercell_matrices": {"96 sites": [[4, 2, 0], [-2, 2, 0], [1, 2, 1]]}}, "run_times": ["r²SCAN relaxation, force constants and local modes, in VASP, in the small cell (97 atoms): 3,064 s on 16 vCPUs (AMD EPYC).", "HSE06 relaxation and displacements, in VASP, in the small cell (97 atoms): 820 s on 32 vCPUs (AMD EPYC).", "PBEsol relaxation and displacements, in VASP, in the small cell (97 atoms): 237 s on 16 vCPUs (AMD EPYC).", "RPBE relaxation and displacements, in VASP, in the small cell (97 atoms): 310 s on 16 vCPUs (AMD EPYC).", "r²SCAN single point at another spin, in VASP, in the small cell (97 atoms): 172 s on 16 vCPUs (Intel Xeon)."]}